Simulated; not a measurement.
{"step": "SiHCl2* → SiCl2* + H*", "face": "NbSi₂(10-12)", "method": "r²SCAN+rVV10 single points in two plane-wave PAW programs, our DFT code and VASP 6.6.1 (at 600 eV, mostly on its GW or hard potentials, with real-space projectors and from a rough start in RPBE), on a saddle and the minima on its two sides, as rev-vdW-DF2 made them from a learned potential's path. They share the slab of 87 atoms, the k-mesh and the smearing. Both values are without spin, so that they can be compared. rev-vdW-DF2 found no moment at the saddle, though r²SCAN may have a lower, magnetic state. The minima needn't be the lowest states of the reactants and products, and a star marks what is adsorbed. This tests the programs, and says nothing of the functional's own error.", "bonded": {"before": "Si to 2 Nb and 1 Si; H to 1 Nb", "top": "Si to 2 Nb and 1 Si; H to 1 Nb", "after": "Si to 2 Nb and 1 Si; H to 1 Nb and 1 Si"}, "top_above_the_minimum_before_it_eV": {"our DFT code": 0.302, "VASP": 0.308, "difference": "0.006 eV, 2.0% of their mean size"}, "top_above_the_minimum_after_it_eV": {"our DFT code": 0.287, "VASP": 0.29, "difference": "0.003 eV, 1.0% of their mean size"}, "run_times": ["r²SCAN+rVV10 single point on a slab in our DFT code, with a search for lower electronic states, 3 runs (91 atoms): 150 to 196 s each on 16 vCPUs (AMD EPYC)."]}